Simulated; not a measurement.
{"formula": "Ca3Ni2", "space_group": "R-3", "property": "Bader charges", "method": {"name": "r²SCAN, with Bader's analysis of the density", "program": "our DFT code", "known_error": "In our tests on over 100 crystals, our DFT code's and VASP's mean charges of an element differed by 0.01 e in the median, and by about 0.3 e at most, in perchlorates, where our DFT code's match a calculation with all the electrons."}, "notes": ["A Bader charge is not an oxidation state: in a salt it's usually smaller, and in an alloy it also counts how the atoms share the space.", "Our own script averages the atoms' charges, and gives any maximum of the density on a bond between two like atoms of a non-metal or metalloid to those atoms.", "Electrons between the atoms, as in an electride, count as an atom's unless the density has a maximum there."], "values": {"mean_charges_e": {"Ca": 1.19, "Ni": -1.76}, "mean_basin_volumes_Å3": {"Ca": 17.3, "Ni": 35.0}, "electrons_outside_the_atoms_per_formula_unit": 0.05}, "structure": {"cell": {"a": 8.919, "c": 16.074}, "sites": [["Ca", "3a", 0, 0, 0], ["Ca", "6c", 0, 0, 0.209], ["Ca", "18f", 0.0248, 0.2673, 0.594], ["Ni", "18f", 0.022, 0.5886, 0.5572]], "relaxed_in": "r²SCAN", "starting_structure": "a guess, made by putting other elements into another crystal's structure, and relaxing or resizing it with learned potentials"}, "ground_state": {"method": "r²SCAN", "program": "our DFT code", "energy_above_hull_meV_per_atom": 83, "magnetic_order": "none"}, "notes_on_the_results": {"notes": ["The density has maxima away from the nuclei, whose 0.05 electrons per formula unit belong to no atom.", "The remaining notes are on the crystal's structure and ground state.", "The crystal lies 83 meV per atom above another structure of this formula, one from our own calculations in space group C2/m."]}, "run_times": {"this_property": ["Our DFT code, r²SCAN single point with Bader charges (15 atoms, 324 k-points): 40 s on 16 vCPUs (Intel Xeon)."]}}